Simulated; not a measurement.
{"reaction": "Ir(hfac)(CO) + N2H4 → Ir(hfac)(NH2)2(CO)", "what": "Oxidative addition in the gas: the metal inserts into the N–NH2 bond of N2H4.", "abbreviations": {"hfac": "hexafluoroacetylacetonate, C5HO2F6"}, "about": "One reaction of two uncharged molecules in the gas. The first is a precursor for atomic layer or chemical vapour deposition, a fragment of one or the product of its earlier exchanges, and the other a co-reactant, etchant, by-product or radical that it may meet. Such reactions run where doses overlap, and are only analogues of those on a surface. The reaction was listed by rule, so the same pair may react faster in another way, and its molecules may never have been made. Each is taken as a monomer, though some, such as BH3 and many of Al's, dimerise. Formulas show which atoms are joined, and no multiple bonds.", "method": {"program": "PySCF 2.15.1, in Gaussian basis sets with density fitting. Elements beyond Kr have scalar-relativistic core potentials, and lighter ones no relativity.", "search": "The learned potential OrbMol-v2 searched each molecule's shapes, conformers and spins. It sought the path from random guesses with the bonds half made, and by drawing the free molecules together, and followed each saddle down on both sides. Isomers of one complex are taken to interconvert freely.", "structures": "The lowest few forms of each molecule and the lowest path's saddles were relaxed in ωB97X-D3(BJ), in def2-TZVP with def2-SVP on C and H. So were that path's intermediates, and the reactants' complex and the deepest one where the potential binds them by over 34 kJ/mol, in one whole spin. That functional also gave the harmonic vibrations (by finite differences), the dipoles, the Mayer bond orders and the Hirshfeld charges, whose free atoms are spherical, spin-restricted Hartree–Fock ones.", "energies": "Single points on those structures in def2-TZVPD, with no counterpoise correction. ωB97M-V is the main method, and each molecule has the spin that is lowest in it. Open shells are unrestricted, and so is a singlet saddle, pair's complex or molecule with a partly filled d shell, where ωB97X-D3(BJ) finds that lower. Those states were tested for stability only in that functional, from which the others start. The d⁰ molecules of Cr, Ru and Os were tested too, unless a doubt says otherwise, but are taken as open shells only where all four functionals prefer that by 8 kJ/mol or more, since exact exchange favours it. Other singlet molecules are restricted and untested. r²SCAN has no exact exchange, and usually puts barriers too low. Spin–orbit coupling is left out, but for the levels of free O, OH and halogen atoms, which are from separate first-order PBE0 runs in our DFT code.", "thermal_terms": "Ideal gases at 1 bar, of rigid rotors with unscaled harmonic vibrations, each in one conformer. The entropy of modes under about 100 cm⁻¹ is damped by Grimme's formula. All the methods share these terms.", "rates": "Transition-state theory from the free reactants over each saddle, with Eckart's tunnelling. That is in series with their meeting, as hard spheres 5 Å across, and with the products' parting, by detailed balance with such a meeting (or for a single product, with its falling apart at kT/h). They're forward rates, in the limit of high pressure, with any complex in a steady state. An error of 10 kJ/mol changes one eightfold at 300 °C. The shared entropies' error can be tenfold too, and isn't in the spread."}, "known_errors": ["Against measurements on small molecules, ωB97M-V missed three of our five marks. Its reaction enthalpies are off by 7 kJ/mol on average (8%) in 27 cases with no transition metal, which passed, and by 20 (24%) in 14 with one, which missed. Its 16 rates of abstraction are off threefold on average, which passed. Its 12 other rates are off twentyfold, and their changes between like cases by 106%, which missed. The worst are its only two of transition metals: Ti(NMe2)4 with NH3 is ten million times too slow, for no known reason, and Fe(CO)4 with H2, which changes spin, 20,000 times too fast. Its 20 activation energies are off by 7 kJ/mol (42%), which missed. In that order CCSD(T), which lacks that Ti case, is off by 6%, 16%, elevenfold, eightfold and 21%. Four more cases have no calculated rate. Nearly all the rates are of silanes and germanes, and none is of Mo, W, Ru, Rh or Ir, nor of an exchange between centres, a silylation, an addition to an oxo or a transfer of O.", "In 47 random cases with a rate, most of them small, a separate search from other random starts gave one over ten times higher in 1 (2%), by 300,000 times, and over ten times lower in 2.", "DFT refines only the potential's lowest saddle for a stage, unless that fails. "], "molecules": {"Ir(hfac)(CO)": {"spin": "singlet", "charges_e": ["Ir +0.16"], "dipole_D": 1.16, "symmetry_number": 1}, "N2H4": {"spin": "singlet", "reacting_bonds": ["N–N 1.42 Å, order 1.08"], "charges_e": ["N -0.23"], "dipole_D": 2.04, "symmetry_number": 2}, "Ir(hfac)(NH2)2(CO)": {"spin": "singlet", "reacting_bonds": ["Ir–N 2.01 Å, order 0.94", "Ir–N 1.90 Å, order 1.23"], "charges_e": ["Ir +0.34"], "dipole_D": 2.61, "symmetry_number": 1}}, "the_parted_bond_in_the_product": "N–N 3.45 Å, order 0.08", "reaction_enthalpy_at_298_K_kJ_mol": {"ωB97M-V": -224.0, "PW6B95-D3(BJ)": -217.6, "PBE0-D3(BJ)": -223.0, "r²SCAN-D4": -253.7, "range": "36.1 kJ/mol, 16% of their mean size", "signs": "agree"}, "of_which_zero_point_kJ_mol": 1.3, "reaction_entropy_at_298_K_J_mol_K": -174.1, "ωB97M-V_reaction_free_energy_at_1_bar_kJ_mol": {"100 °C": -158.8, "200 °C": -141.5, "300 °C": -124.5, "400 °C": -107.7}, "paths": [{"whole_spin": "singlet", "tries": 264, "path": "The lowest found. A lower one may exist.", "stages": [{"imaginary_mode_cm-1": "1250i", "enthalpy_over_the_free_reactants_at_298_K_kJ_mol": {"ωB97M-V": -6.4, "PW6B95-D3(BJ)": -16.5, "PBE0-D3(BJ)": -20.5, "r²SCAN-D4": -56.5, "range": "50.1 kJ/mol, 201% of their mean size", "signs": "agree"}, "of_which_zero_point_kJ_mol": -4.6, "entropy_at_298_K_J_mol_K": -170.2, "parting": ["N–N 1.93 Å, order 0.57"], "forming": ["Ir–N 1.98 Å, order 0.87", "Ir–N 2.37 Å, order 0.42"], "charge_on_the_first_reactants_atoms_e": -0.14, "spin_on_them": 0.41, "structure_Å": "Ir 0.00 0.00 0.00; C 1.56 -0.65 -0.68; O 2.56 -1.03 -1.12; O -1.79 0.86 0.61; C -2.88 0.23 0.71; C -3.14 -1.12 0.47; H -4.16 -1.48 0.61; C -2.16 -2.03 0.04; O -0.94 -1.82 -0.20; C -2.56 -3.50 -0.21; F -1.82 -4.31 0.56; F -3.85 -3.73 0.07; F -2.34 -3.83 -1.49; C -4.04 1.14 1.16; F -4.24 2.12 0.26; F -5.20 0.49 1.31; F -3.74 1.72 2.33; N 0.71 1.81 0.39; H 0.05 2.57 0.45; H 1.66 2.12 0.27; N 0.67 0.88 2.09; H 1.65 1.07 2.31; H 0.12 1.62 2.52"}], "lowest_complexes_found": [{"what": "the reactants' complex", "enthalpy_over_the_free_reactants_at_298_K_kJ_mol": {"ωB97M-V": -224.6, "PW6B95-D3(BJ)": -221.9, "PBE0-D3(BJ)": -231.0, "r²SCAN-D4": -237.7, "range": "15.8 kJ/mol, 7% of their mean size", "signs": "agree"}, "entropy_at_298_K_J_mol_K": -167.4, "parting": ["N–N 1.46 Å, order 1.05"], "forming": ["Ir–N 3.00 Å, order 0.05", "Ir–N 2.06 Å, order 0.69"], "charge_on_the_first_reactants_atoms_e": -0.32}]}], "rates": {"°C": [100, 200, 300, 400], "log10_rate_constant_cm3_per_molecule_and_s": {"ωB97M-V": [-14.4, -14.4, -14.4, -14.3], "PW6B95-D3(BJ)": [-13.0, -13.3, -13.5, -13.6], "PBE0-D3(BJ)": [-12.5, -12.9, -13.1, -13.2], "r²SCAN-D4": [-9.4, -9.5, -10.0, -10.5], "range": [5.0, 4.9, 4.4, 3.8]}, "ωB97M-V_log10_chance_per_collision": [-5.0, -5.1, -5.1, -5.1], "ωB97M-V_limited_at_300_°C_by": "a saddle", "ωB97M-V_tunnelling_factor_at_the_highest_saddle": [1.0, 1.0, 1.0, 1.0]}, "doubts": ["A single product has to lose its energy in collisions, so at a reactor's low pressure the rate can be far lower, or the product may fall apart in another way.", "Some of these results are doubtful; see the notes after them."], "notes_on_the_results": {"doubts": ["The singlet saddle mixes spins (⟨S²⟩ is 0.23 in ωB97M-V, for 0), so one determinant describes it poorly, and nothing was projected out.", "Its highest saddle lies below the free reactants in electronic energy, where transition-state theory overstates the rate. No barrier was sought on the way into the complex before it."]}, "run_times": ["search over shapes, conformers and spins, with the learned potential OrbMol-v2, 3 runs (6 to 23 atoms): 16 to 173 s each on 4 vCPUs (AMD EPYC).", "ωB97X-D3(BJ) relaxations and vibrations, and single points in four functionals, in PySCF (17 atoms): 5,385 s on 16 vCPUs (Intel Xeon).", "ωB97X-D3(BJ) relaxations and vibrations, and single points in four functionals, in PySCF (6 atoms): 35 s on 4 vCPUs (AMD EPYC).", "ωB97X-D3(BJ) relaxations and vibrations, and single points in four functionals, in PySCF (23 atoms): 16,618 s on 32 vCPUs (AMD EPYC).", "search for a reaction's path, with the learned potential OrbMol-v2, 3 runs (23 atoms): 966 to 1,164 s each on 16 vCPUs (AMD EPYC).", "ωB97X-D3(BJ) saddle search and vibrations, and single points in four functionals, in PySCF (23 atoms): 9,791 s on 32 vCPUs (AMD EPYC).", "ωB97X-D3(BJ) relaxation of a complex, its vibrations, and single points in four functionals, in PySCF (23 atoms): 4,650 s on 32 vCPUs (AMD EPYC)."]}